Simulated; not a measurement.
{"series": "Adsorption of the dimethylaminosilanes on Ge(100)-(2×1), with one Cl on each dimer atom", "what_changes": "the number of amino groups", "about": "These values are gathered from the members' own records, and the series may have further members that aren't given here. A pair of members is compared in the methods that have both. The methods disagree on it if two put it in opposite orders, each by more than any stated margin, and it's otherwise too close to tell if one is within that margin. Signs are counted likewise. A percentage is null where the mean size is within the margin. Agreement between methods doesn't show that they're right.", "quantities": [{"quantity": "adsorption energy, in eV", "methods_and_checks": ["Plane-wave PAW DFT, with one adsorbate in a periodic slab's cell. A learned potential proposed the poses, r²SCAN+rVV10 relaxed the best, and the other functionals took its lowest structure, which they relaxed again on metals and left as it was elsewhere, so another form may be lower in them. Each value is for the lowest structure found in which the adsorbate stays whole, counted from the clean slab and the free adsorbate, and is negative for binding. A member that reacted in every start, or in effect in its lowest structure, is missing. Reactions weren't searched for and no barrier was calculated, so a member with no remark on a lower product may be only metastable too. Members can also differ in their cell, as each one's coverage shows, and unlike surfaces in their slab's thickness and in how fully they're ended."], "members": [{"member": "SiH4", "note": "0.8 per nm²; no bond to the surface; its class is unchecked against measurements", "r²SCAN+rVV10": -0.13, "rev-vdW-DF2": -0.12, "RPBE-D3": -0.13, "HSE06-D3": -0.18, "ωB97M-V": -0.15}, {"member": "SiH3(NMe2)", "note": "0.8 per nm²; no bond to the surface; the search also met a lower product of a reaction, at -0.90 eV in r²SCAN+rVV10; its class is unchecked against measurements", "r²SCAN+rVV10": -0.33, "rev-vdW-DF2": -0.33, "RPBE-D3": -0.32, "HSE06-D3": -0.35, "ωB97M-V": -0.32}, {"member": "SiH(NMe2)3", "note": "0.8 per nm²; no bond to the surface; its class is unchecked against measurements; its own record has a doubt", "r²SCAN+rVV10": -0.51, "rev-vdW-DF2": -0.49, "RPBE-D3": -0.49, "HSE06-D3": -0.52}], "agreement": {"margin": 0.05, "all methods": {"on_each_member's_sign": {"agree": 3, "disagree": 0}, "on_each_pair's_order": {"agree": 3, "disagree": 0}}, "rev-vdW-DF2 against r²SCAN+rVV10": {"on_each_member's_sign": {"agree": 3, "disagree": 0}, "on_each_pair's_order": {"agree": 3, "disagree": 0}, "mean_difference": 0.01, "mean_absolute_difference_as_percent_of_the_mean_size": 3.1, "mean_absolute_difference_in_changes_between_members_as_percent_of_their_mean_size": 5.3}, "RPBE-D3 against r²SCAN+rVV10": {"on_each_member's_sign": {"agree": 3, "disagree": 0}, "on_each_pair's_order": {"agree": 3, "disagree": 0}, "mean_difference": 0.01, "mean_absolute_difference_as_percent_of_the_mean_size": 3.1, "mean_absolute_difference_in_changes_between_members_as_percent_of_their_mean_size": 5.3}, "HSE06-D3 against r²SCAN+rVV10": {"on_each_member's_sign": {"agree": 3, "disagree": 0}, "on_each_pair's_order": {"agree": 3, "disagree": 0}, "mean_difference": -0.0267, "mean_absolute_difference_as_percent_of_the_mean_size": 8.2, "mean_absolute_difference_in_changes_between_members_as_percent_of_their_mean_size": 10.5}, "ωB97M-V against r²SCAN+rVV10": {"on_each_member's_sign": {"agree": 2, "disagree": 0}, "on_each_pair's_order": {"agree": 1, "disagree": 0}, "mean_difference": -0.005, "mean_absolute_difference_as_percent_of_the_mean_size": 6.5, "mean_absolute_difference_in_changes_between_members_as_percent_of_their_mean_size": 15.0}}}]}